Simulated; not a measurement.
{"material": "amorphous Ge₃₆Sb₆Te₅₈", "family": "chalcogenide glasses", "design": {"Ge": 36, "As": 0, "Sb": 6, "Si": 0, "Ga": 0, "chalcogens": {"Te": 100}}, "nominal_atomic_percent": {"Ge": 36, "Sb": 6, "Te": 58.0}, "method": "One small cell of this glass, which a learned potential quenched from the melt. r²SCAN-D3 in the DFT code relaxed the atoms without spin, in a cell whose volume the potential had set, and HSE06 was run on the result. A gap lies between a cell's highest filled and lowest empty levels at Γ. The gap without tail states leaves about four orbitals per hundred atoms out of each band. The formation energy is from the elements' crystals, with no correction. The quench is many orders of magnitude faster than any real melt's, and the glass has no hydrogen or pores, so a deposited film may be denser or lighter. This composition may crystallise or unmix when it is really melted. In tests r²SCAN-D3 lowered the potential's resting cells by 20 to 75 meV/atom, so the potential's structures are approximate.", "check_against_measurements": "None of these values has been checked against measurements.", "atoms_in_the_cell": {"Ge": 29, "Sb": 4, "Te": 47}, "shows_crystalline_order": false, "formation_energy_ev_per_atom": 0.048, "r2scan_gap_ev": 0.493, "r2scan_gap_without_tail_states_ev": 0.919, "hse06_gap_ev": 0.713, "hse06_gap_without_tail_states_ev": 1.22, "relaxation": {"converged": true, "steps": 10, "energy_change_ev": -1.98, "largest_force_left_ev_per_angstrom": 0.058}, "structure_from_the_learned_potential": {"cubic_cell_side_angstrom": 13.698, "positions_angstrom": {"Ge": [[6.179, 1.571, 13.648], [4.7, 4.955, 8.254], [1.396, 5.798, 8.213], [12.586, 6.1, 1.711], [9.454, 0.107, 2.388], [9.363, 10.69, 13.559], [12.374, 9.539, 10.793], [1.156, 8.388, 8.34], [10.11, 5.434, 9.716], [10.57, 0.086, 6.18], [7.567, 8.01, 7.511], [13.085, 4.215, 8.454], [3.855, 12.993, 12.813], [9.262, 7.725, 10.516], [7.057, 2.267, 6.241], [4.125, 10.448, 6.662], [1.249, 3.19, 13.392], [2.016, 5.455, 2.883], [12.758, 0.283, 7.366], [0.465, 9.951, 2.989], [3.778, 7.38, 11.157], [7.572, 12.182, 7.784], [13.369, 2.314, 3.137], [1.515, 13.083, 5.321], [6.182, 5.778, 4.685], [6.493, 10.435, 10.677], [9.726, 7.067, 6.063], [3.627, 2.658, 5.317], [7.887, 11.499, 5.462]], "Sb": [[6.301, 4.495, 11.212], [1.232, 12.344, 10.544], [7.673, 7.16, 1.159], [4.055, 9.625, 2.764]], "Te": [[1.093, 5.959, 0.24], [12.506, 5.406, 10.758], [11.811, 8.595, 2.375], [8.771, 1.496, 0.271], [2.143, 8.782, 4.717], [13.14, 4.944, 4.012], [7.208, 13.234, 3.704], [10.704, 4.742, 0.57], [10.441, 11.307, 5.305], [12.349, 2.465, 0.359], [8.096, 12.237, 11.887], [6.419, 9.306, 5.377], [8.913, 3.48, 10.988], [8.782, 5.978, 3.802], [1.686, 1.411, 9.804], [12.124, 8.481, 8.4], [4.89, 7.009, 2.016], [4.033, 12.69, 4.977], [3.037, 5.264, 6.09], [4.778, 2.016, 7.728], [7.269, 4.851, 7.224], [5.671, 4.104, 0.252], [5.178, 1.039, 11.27], [10.438, 1.836, 4.179], [5.171, 12.062, 8.793], [12.04, 8.174, 5.263], [1.254, 8.902, 11.004], [5.93, 3.191, 3.793], [2.332, 2.804, 2.222], [4.659, 7.875, 8.642], [10.73, 4.723, 7.176], [6.94, 7.33, 11.767], [8.898, 10.042, 8.828], [8.921, 0.664, 8.225], [1.924, 9.676, 0.836], [4.467, 10.432, 12.523], [12.578, 1.723, 9.656], [10.781, 8.465, 12.665], [4.794, 13.656, 1.46], [12.118, 12.104, 10.752], [0.494, 11.704, 7.288], [7.719, 9.894, 1.737], [11.117, 12.146, 1.15], [2.685, 4.913, 10.402], [0.202, 12.612, 3.151], [1.298, 13.436, 13.186], [0.675, 1.859, 5.948]]}}, "structure_relaxed_by_dft": {"cubic_cell_side_angstrom": 13.698, "positions_angstrom": {"Ge": [[6.261, 1.558, 0.213], [4.733, 4.583, 8.273], [1.544, 5.781, 8.145], [12.886, 6.178, 1.613], [9.424, 0.14, 2.476], [9.26, 10.692, 13.557], [12.063, 9.548, 10.552], [1.068, 8.36, 8.106], [10.014, 5.294, 10.04], [10.572, 0.224, 6.235], [7.422, 8.135, 7.873], [13.047, 4.541, 8.391], [3.802, 13.201, 12.944], [8.986, 7.603, 10.483], [7.244, 2.319, 6.205], [4.17, 10.448, 6.863], [1.428, 3.116, 13.358], [2.245, 5.016, 2.925], [12.823, 0.376, 7.219], [0.548, 9.846, 2.741], [3.645, 7.632, 11.001], [7.707, 12.311, 7.922], [13.345, 2.16, 2.915], [1.534, 12.795, 5.324], [6.279, 5.849, 4.764], [6.549, 10.419, 10.83], [9.685, 7.211, 6.085], [3.776, 2.292, 5.342], [7.925, 11.623, 5.59]], "Sb": [[5.953, 4.304, 11.221], [1.19, 12.365, 10.627], [7.719, 7.165, 1.195], [4.117, 9.696, 2.509]], "Te": [[1.458, 5.959, 0.365], [12.542, 5.279, 10.843], [11.94, 8.622, 2.125], [8.823, 1.822, 0.565], [2.205, 8.856, 4.504], [13.249, 4.835, 3.84], [7.208, 13.399, 3.86], [10.992, 5.022, 0.298], [10.513, 11.427, 5.475], [12.436, 2.588, 0.144], [8.034, 12.369, 12.008], [6.45, 9.428, 5.526], [8.67, 3.369, 11.207], [8.842, 5.992, 3.773], [1.787, 1.499, 9.725], [12.01, 8.313, 8.096], [4.957, 7.004, 1.942], [4.067, 12.649, 4.924], [3.009, 5.008, 6.057], [4.973, 1.839, 7.752], [7.299, 4.882, 7.262], [5.431, 4.056, 0.353], [5.477, 1.015, 11.424], [10.384, 1.906, 4.232], [5.313, 12.017, 8.915], [11.953, 8.298, 5.226], [1.036, 8.849, 10.777], [5.883, 3.304, 3.824], [2.34, 2.385, 2.171], [4.499, 7.872, 8.471], [10.529, 4.674, 7.399], [6.667, 7.153, 11.758], [8.925, 10.195, 8.878], [9.01, 0.839, 8.324], [1.994, 9.792, 0.6], [4.14, 10.754, 12.151], [12.796, 1.947, 9.376], [10.427, 8.313, 12.784], [5.035, 13.366, 1.49], [12.043, 12.235, 10.678], [0.308, 11.72, 7.419], [7.696, 9.891, 1.798], [11.08, 12.153, 1.141], [2.52, 5.058, 10.561], [13.61, 12.355, 3.337], [1.228, 13.518, 13.303], [0.89, 1.637, 5.772]]}}, "run_times": ["a learned potential's quench at 0.5 K/ps in LAMMPS, 4 melts to a run, 4 runs (400 atoms): 7,089 to 7,245 s each on 4 vCPUs (Intel Xeon).", "a learned potential's quench of 6 small cells in LAMMPS (79 atoms): 246 s on 4 vCPUs (Intel Xeon).", "r²SCAN-D3 relaxation, 6 runs (79 to 82 atoms): 192 to 476 s each on 16 vCPUs (AMD EPYC, Intel Xeon).", "r²SCAN-D3 single point, 6 runs (79 to 82 atoms): 9 to 22 s each on 16 vCPUs (AMD EPYC, Intel Xeon).", "HSE06 single point, 6 runs (79 to 82 atoms): 30 to 93 s each on 16 vCPUs (AMD EPYC, Intel Xeon)."]}